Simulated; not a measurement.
{"material": "amorphous Si₆₈Sc₂₃La₉ oxide", "family": "silicate, aluminate and oxynitride glasses", "design": {"Al": 0, "Mg": 0, "Sr": 0, "La": 9, "Y": 0, "Sc": 23, "Ta": 0, "Ti": 0, "nitrogen": 0}, "nominal_atomic_percent": {"Si": 23.94, "Sc": 8.1, "La": 3.17, "O": 64.79}, "method": "One small cell of this glass, which a learned potential quenched from the melt. r²SCAN in the DFT code relaxed the atoms without spin, in a cell whose volume the potential had set, and HSE06 was run on the result. A gap lies between a cell's highest filled and lowest empty levels at Γ, so tail and defect states count. The formation energy is from the elements' crystals and O₂ and N₂ molecules, with no correction. The quench is many orders of magnitude faster than any real melt's, and the glass has no hydrogen or pores, so a deposited film may be denser or lighter. This composition may crystallise or unmix when it is really melted.", "check_against_measurements": "None of these values has been checked against measurements.", "atoms_in_the_cell": {"La": 2, "O": 50, "Sc": 6, "Si": 19}, "shows_crystalline_order": false, "formation_energy_ev_per_atom": -3.126, "r2scan_gap_ev": 4.434, "hse06_gap_ev": 5.795, "relaxation": {"converged": true, "steps": 7, "energy_change_ev": -0.11, "largest_force_left_ev_per_angstrom": 0.049}, "structure_from_the_learned_potential": {"cubic_cell_side_angstrom": 10.323, "positions_angstrom": {"La": [[4.926, 0.127, 9.169], [3.791, 3.72, 0.573]], "O": [[3.427, 1.183, 0.444], [8.093, 6.722, 2.818], [1.251, 3.568, 9.836], [0.741, 3.76, 7.265], [1.557, 3.624, 4.702], [4.202, 6.034, 0.74], [2.558, 2.194, 2.629], [0.99, 9.666, 6.349], [0.932, 1.283, 8.334], [5.001, 9.21, 4.852], [10.165, 6.396, 9.034], [10.085, 5.558, 1.512], [5.12, 3.25, 6.662], [0.715, 9.038, 8.997], [5.181, 7.775, 2.641], [4.098, 3.606, 4.116], [2.997, 10.079, 7.74], [8.687, 10.318, 6.465], [8.619, 8.467, 8.403], [4.435, 8.578, 10.226], [2.165, 8.6, 4.068], [9.68, 5.018, 5.259], [1.584, 7.085, 6.578], [4.093, 7.775, 6.739], [8.382, 0.96, 4.008], [5.979, 2.832, 10.301], [9.402, 8.017, 0.619], [5.674, 4.512, 2.276], [2.281, 7.694, 1.287], [7.907, 1.59, 1.484], [2.823, 6.91, 8.984], [6.513, 8.85, 6.955], [7.34, 4.626, 7.211], [4.024, 10.275, 2.742], [3.324, 5.245, 6.888], [7.139, 0.739, 9.388], [2.939, 1.363, 5.112], [6.064, 2.08, 3.314], [0.167, 7.83, 2.928], [4.81, 4.64, 8.883], [7.288, 2.096, 6.154], [3.081, 2.857, 8.177], [9.836, 2.306, 5.607], [6.205, 6.795, 5.298], [7.281, 5.928, 0.06], [6.68, 4.199, 4.708], [6.601, 9.937, 2.742], [1.566, 10.097, 1.978], [8.439, 3.221, 9.756], [8.797, 7.811, 5.802]], "Sc": [[6.824, 4.533, 9.191], [9.909, 4.739, 10.07], [2.972, 9.834, 5.612], [7.996, 6.072, 4.825], [6.132, 6.363, 1.623], [0.503, 7.957, 5.289]], "Si": [[6.657, 3.56, 6.25], [5.202, 9.253, 3.173], [2.763, 2.673, 4.219], [1.358, 10.077, 7.916], [7.266, 1.081, 2.862], [2.925, 6.75, 7.369], [8.17, 8.857, 6.922], [5.61, 3.605, 3.575], [2.882, 0.747, 1.895], [1.626, 8.542, 2.506], [8.582, 1.325, 5.576], [0.259, 3.753, 5.688], [9.444, 6.975, 1.9], [5.498, 8.037, 5.948], [4.077, 4.033, 7.601], [7.425, 2.023, 10.299], [3.441, 7.337, 0.142], [1.437, 2.827, 8.4], [9.84, 7.934, 9.345]]}}, "structure_relaxed_by_dft": {"cubic_cell_side_angstrom": 10.323, "positions_angstrom": {"La": [[4.941, 0.186, 9.19], [3.828, 3.725, 0.595]], "O": [[3.421, 1.216, 0.453], [8.112, 6.725, 2.825], [1.266, 3.538, 9.826], [0.731, 3.763, 7.271], [1.559, 3.602, 4.719], [4.216, 6.062, 0.743], [2.574, 2.201, 2.637], [0.976, 9.677, 6.306], [0.927, 1.273, 8.294], [4.988, 9.207, 4.83], [10.15, 6.374, 9.056], [10.085, 5.571, 1.485], [5.133, 3.251, 6.683], [0.692, 9.011, 8.945], [5.172, 7.79, 2.62], [4.086, 3.63, 4.142], [2.974, 10.048, 7.703], [8.682, 10.295, 6.484], [8.587, 8.41, 8.389], [4.456, 8.617, 10.22], [2.167, 8.6, 4.063], [9.655, 4.952, 5.236], [1.6, 7.088, 6.581], [4.12, 7.754, 6.717], [8.329, 0.97, 4.05], [5.957, 2.817, 10.295], [9.382, 8.025, 0.608], [5.681, 4.503, 2.289], [2.304, 7.725, 1.282], [7.898, 1.662, 1.528], [2.861, 6.933, 8.98], [6.524, 8.818, 6.895], [7.334, 4.668, 7.219], [3.999, 10.257, 2.716], [3.325, 5.243, 6.89], [7.154, 0.725, 9.457], [2.972, 1.363, 5.117], [6.016, 2.08, 3.331], [0.177, 7.836, 2.913], [4.786, 4.634, 8.905], [7.314, 2.11, 6.234], [3.075, 2.837, 8.14], [9.862, 2.255, 5.626], [6.211, 6.788, 5.227], [7.256, 5.929, 0.089], [6.684, 4.183, 4.727], [6.584, 9.963, 2.713], [1.551, 10.113, 1.978], [8.406, 3.254, 9.774], [8.822, 7.783, 5.79]], "Sc": [[6.81, 4.551, 9.21], [9.932, 4.722, 10.079], [2.984, 9.837, 5.597], [8.019, 6.068, 4.831], [6.144, 6.366, 1.645], [0.541, 7.965, 5.286]], "Si": [[6.671, 3.578, 6.279], [5.195, 9.258, 3.147], [2.772, 2.669, 4.221], [1.342, 10.065, 7.887], [7.237, 1.104, 2.878], [2.948, 6.755, 7.369], [8.17, 8.821, 6.903], [5.609, 3.618, 3.602], [2.867, 0.752, 1.887], [1.63, 8.558, 2.498], [8.574, 1.317, 5.61], [0.255, 3.715, 5.698], [9.448, 6.987, 1.889], [5.503, 8.016, 5.896], [4.07, 4.025, 7.613], [7.426, 2.039, 0.001], [3.475, 7.372, 0.141], [1.438, 2.811, 8.387], [9.818, 7.917, 9.34]]}}, "run_times": ["a learned potential's quench at 7 K/ps in LAMMPS, 4 melts to a run, 4 runs (398 to 403 atoms): 4,581 to 5,347 s each on 4 vCPUs (AMD EPYC).", "a learned potential's quench of 6 small cells in LAMMPS (82 atoms): 272 s on 4 vCPUs (AMD EPYC).", "r²SCAN relaxation, 6 runs (77 to 82 atoms): 28 to 110 s each on 16 vCPUs (AMD EPYC, Intel Xeon).", "r²SCAN single point, 6 runs (77 to 82 atoms): 5 to 13 s each on 16 vCPUs (AMD EPYC, Intel Xeon).", "HSE06 single point, 6 runs (77 to 82 atoms): 12 to 30 s each on 16 vCPUs (AMD EPYC, Intel Xeon)."]}